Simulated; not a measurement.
{"formula": "CsKTiSe3", "space_group": "C2/m", "property": "effective masses", "method": {"name": "r²SCAN+rVV10 without spin–orbit coupling or phonons, as the bare bands' conductivity masses, averaged over each edge's carriers at 300 K", "program": "The DFT code and BoltzTraP2 26.3.1"}, "notes": ["A carrier's mass is the harmonic mean over directions.", "The distance to the next band is the least at one k-point, among the states within 0.1 eV of the edge.", "Values are capped at 50 mₑ. A heavier mass is only rough, and the interpolation's noise can make it far too light.", "The remaining notes are on the crystal's structure and ground state.", "The gap in r²SCAN+rVV10 is typically 20 to 30% too narrow, by our tests."], "caution": "Some of these results are doubtful; see the notes after them.", "values": {"electron_mass_mₑ": 4.0, "electron_masses_by_direction_mₑ": {"along b": 1.4, "at 4° from the normal to the ab plane": 25, "at 4° from a": "over 50"}, "electron_density_of_states_mass_mₑ": 6.2, "effective_density_of_conduction_states_at_300_K_per_cm3": 3.9e+20, "conduction_bottom_at": "Γ", "distance_to_the_next_conduction_band_eV": 0.73, "hole_mass_mₑ": 3.7, "hole_masses_by_direction_mₑ": {"at 5° from the normal to the bc plane": 2.0, "at 5° from c": 4.0, "along b": 18}, "hole_density_of_states_mass_mₑ": 5.8, "effective_density_of_valence_states_at_300_K_per_cm3": 3.5e+20, "valence_top_at": "Γ", "distance_to_the_next_valence_band_eV": 0.0}, "structure": {"cell": {"a": 13.989, "b": 7.189, "c": 10.174, "beta": 126.28}, "sites": [["Cs", "4i", 0.1943, 0, 0.8241], ["K", "4i", 0.4167, 0, 0.6408], ["Ti", "4i", 0.123, 0, 0.1884], ["Se", "4g", 0, 0.2535, 0], ["Se", "4i", 0.1249, 0, 0.418], ["Se", "4i", 0.3133, 0, 0.254]], "relaxed_in": "r²SCAN+rVV10", "starting_structure": "a guess, made by putting other elements into another crystal's structure, and relaxing or resizing it with learned potentials"}, "ground_state": {"method": "r²SCAN+rVV10", "program": "dft", "energy_above_hull_meV_per_atom": 14, "magnetic_order": "none"}, "notes_on_the_results": {"notes": ["Electrons, whose edge lies at Γ: 1.43 mₑ along b, 25.1 at 4° from the normal to the ab plane and 120 at 4° from a, with a harmonic mean of 4.00. Their density-of-states mass, with all bands and valleys, is 6.23 mₑ. At the edge's own wavevector, the next band lies 0.77 eV higher. Among the states within 0.1 eV of the edge, that vertical distance falls to about 0.73 eV."], "on_the_method": {"known_error": "We have no test on bands as narrow as its electrons' and holes', whose masses depend strongly on the functional, and whose real carriers often hop as small polarons."}}, "run_times": {"this_property": ["r²SCAN+rVV10 single point with band energies, 5 runs (12 atoms, 30 k-points): from 10 s (bands at 44 k-points) to 41 s (bands at 320 k-points) on 16 vCPUs (AMD EPYC), summing to 2.2 min.", "BoltzTraP2, band interpolation and Boltzmann transport (12 atoms, 5 bands, 436 irreducible k-points): 5 s on 4 vCPUs (AMD EPYC).", "Together these used 36 vCPU-minutes."]}}